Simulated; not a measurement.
{"material": "I-4 Ni₃P(110) on I-42d AgAlSe₂(101)", "family": "metals on semiconductors and insulators", "design": {"substrate": "AgAlSe2", "film": "Ni3P", "fit": 1}, "method": "One abrupt interface between two stoichiometric slabs in vacuum, at 0 K, with the film strained to the substrate. Indices are on the axes of each space group's standard setting. Each crystal was relaxed beforehand in r²SCAN+rVV10 in VASP. The learned potential PET-MAD ranked its faces and endings, and with D3 chose the arrangement, and but for magnetic metals and some other magnets set the film's thinning and inner displacements and each slab's far face, which DFT holds as they are. r²SCAN+rVV10 in our DFT code (PAW, 480 eV, dipole correction) relaxed up to 6 Å on each side of the interface, and the same atoms of each slab alone, for up to three pairs of endings. The values are those of the pair with the highest work of separation less the cost of its two cuts, which is the potential's less what the bare slabs gain in DFT. Band edges are those of the unstrained bulk crystals in HSE06, plus any spin–orbit shift from r²SCAN in VASP, lined up by the atoms' potentials in each slab's middle, and followed to the interface along any field there.", "check_against_measurements": {"summary": "The barriers were compared with published measurements on 249 pairs, whatever face was measured and with a pair's two barriers related by its measured gap, and were 0.45 eV off for electrons and 0.53 for holes (root mean square), with the largest misses on wide gaps. Their differences between two substrates under one metal beat predicting none, though for electrons only narrowly without the gaps of over 5 eV, but those between two metals on one substrate didn't: they were 0.44 eV off against 0.38, though 70% of those measured at 0.2 eV or more had the right sign. The works were compared with those of 62 pairs, mostly from liquid drops on ceramics or glass and then raised by 28% (the median by which the solid metals' calculated surface energies exceed their liquids' measured surface tensions), and were 0.76 J/m² too high on average, most of all on nitrides, SiC and diamond, and their differences were worse than predicting none (1.04 against 0.54 J/m²). The dipole is unchecked. Where two metals' barriers were calculated to differ by 0.65 eV or more, the measured difference was typically a third of that, so a ranking of metals is the calculation's, and may not hold in real contacts. The 25 electron barriers that were calculated at 0.6 eV or less, with 1.5 eV or more for holes, were 0.5 eV too low on average. About a fifth of the library was added after this comparison: most of its magnets, ordered alloys and semimetals, every crystal of over 24 atoms, and those with Pr, Nd or a noble gas. Eleven electron barriers with those metals, seven of them Cr's, were then 0.77 eV off, or 0.43 without Cr on BN, which was 2.2 eV too low. Three more were stopped unfinished.", "properties": {"electron barrier": {"bar": "missed, with an error in a change of substrate of 0.63 eV, against a bar of 0.40 and 1.31 for predicting no change", "least_change_taken_as_resolved": "0.65 eV"}, "hole barrier": {"bar": "missed, with an error in a change of substrate of 0.80 eV, against a bar of 0.40 and 1.71 for predicting no change", "least_change_taken_as_resolved": "0.8 eV"}}, "failed": {"a barrier's change between two metals on one substrate": "an error of 0.44 eV, against a bar of 0.40 and 0.38 for predicting no change", "work of separation": "an error in a change of 1.04 J/m², against a bar of 0.45 and 0.54 for predicting no change"}}, "known_limit": "Against measurements of liquid metals on crystals with a gap, this method's works of separation did worse than predicting no change. They are those of ideal, clean faces, and can be many times the measured ones, above all on diamond, SiC and nitrides. Our DFT code often warns that a k-mesh, which is shifted off Γ, lacks the crystal's symmetry. For 107 bulk crystals with that warning, the HSE06 gaps were within 0.1 eV of VASP's. Its effect on the slabs is untested.", "warnings": ["Nothing tests how far the two crystals would react in time, or whether this interface could be grown. Other faces, endings or oxygen contents can give very different values."], "caution": "Some of these results are doubtful; see the notes after them.", "substrate": {"formula": "AgAlSe2", "space_group": "I-42d", "lattice_lengths_A": [5.976, 5.976, 10.875], "face": "(101)", "cells_in_the_ending": 1, "outer_planes_before_relaxing": "Ag, Se at 0.7 Å, Ag at 1.3 Å, Se at 2.2 Å", "on_the_relaxed_bare_face": "each element's outermost atom lies at a depth of 0.0 Å for Se, 0.6 Å for Ag and 2.1 Å for Al", "hse06_gap_eV": 2.31, "r2scan_rvv10_gap_without_spin_orbit_coupling_eV": 1.78, "spin_orbit_coupling_included": true, "bare_ionisation_energy_eV": 6.17, "bare_electron_affinity_eV": 3.85}, "film": {"formula": "Ni3P", "space_group": "I-4", "lattice_lengths_A": [8.844, 8.844, 4.317], "face": "(110)", "cells_in_the_ending": 1, "outer_planes_before_relaxing": "Ni₂, NiP at 0.4 Å, P at 1.0 Å, Ni at 1.3 Å", "on_the_relaxed_bare_face": "each element's outermost atom lies at a depth of 0.0 Å for Ni and 0.1 Å for P", "note": "The lattice lengths are the unstrained crystal's, and the bare levels the strained film's.", "bare_work_function_eV": 4.89}, "fit": "4 cells of Ni₃P(110) on 3 of AgAlSe₂(101), with [1-1-1] along [11-1], in 111.2 Å² and 224 atoms; the film is strained by +4.1% and −1.1% in the plane and −1.0% along its normal", "values": {"electron_barrier_eV": 1.23, "hole_barrier_eV": 1.08, "work_of_separation_J_per_m2": 1.07, "shortest_distance_across_A": 2.35, "interface_dipole_eV": -0.19}, "standard_errors": {"work_of_separation_J_per_m2": 0.01, "interface_dipole_eV": 0.11, "shortest_distance_across_A": 0.02}, "definitions": {"electron_barrier_eV": "The substrate's conduction edge less the Fermi level.", "hole_barrier_eV": "The Fermi level less the substrate's valence edge.", "work_of_separation_J_per_m2": "The energy to part the interface into two relaxed slabs, with the film still strained.", "shortest_distance_across_A": "The shortest distance between an atom of the substrate and one of the film.", "interface_dipole_eV": "How far joining raises the film's levels against the substrate's, from where a common vacuum level puts them.", "standard_errors": "Rough allowances for tied endings, a field in a slab, charge in r²SCAN's bands or a semimetal's gap on the k-mesh. They aren't statistical, and leave out the method's own error."}, "search": ["the learned potential PET-MAD, with D3's dispersion, relaxed 32 placings of 2 pairs of endings, and has a work of separation of 1.13 J/m² for this one", "AgAlSe₂ ends, before relaxing and in one cell of its face, in Ag, Se at 0.7 Å, Ag at 1.3 Å, Se at 2.2 Å", "Ni₃P ends, before relaxing and in one cell of its face, in Ni₂, NiP at 0.4 Å, P at 1.0 Å, Ni at 1.3 Å"], "other_endings": ["in the same DFT with AgAlSe₂ ending in Se, Al at 0.5 Å, Se at 1.1 Å, Al at 1.8 Å, which ranks 0.02 J/m² behind: electron barrier 1.22 eV, hole barrier 1.09 eV, dipole −0.41 eV and work of separation 1.05 J/m², with a bare ionisation energy of 6.39 eV for AgAlSe₂ and Ni–Se nearest across (its joined cell's furthest atom, of Se, moved 0.97 Å)", "another pair of endings ties with the first, in this ranking or in the potential's alone, so its values could have come first"], "bonding": "shortest distance across 2.35 Å (Ni–Se, the film's atom first); contacts within 1.17 times their covalent radii and 0.7 Å of both atoms' shortest: Ni–Se 3.6 per nm² at 2.35–2.40 Å, Ni–Ag 15.3 per nm² at 2.52–2.95 Å, P–Ag 3.6 per nm² at 2.54–2.94 Å", "structure": {"cell_A": [[-2.988, 6.205, 0.0], [-14.94, -6.205, 0.0], [0.0, 0.0, 46.08]], "symbols": "Se Al Se Al Se Ag Se Ag Se Al Se Al Se Ag Se Ag Se Al Se Al Se Ag Se Ag Se Al Se Al Se Ag Se Ag Se Al Se Al Se Ag Se Ag Se Al Se Al Se Ag Se Ag Se Al Se Al Se Ag Se Ag Se Al Se Al Se Ag Se Ag Se Al Se Al Se Ag Se Ag Se Al Se Al Se Ag Se Ag Se Al Se Al Se Ag Se Ag Se Al Se Al Se Ag Se Ag Ni Ni P Ni P Ni Ni Ni Ni Ni Ni P Ni P Ni Ni Ni Ni P Ni P Ni Ni Ni Ni Ni Ni P Ni P Ni Ni Ni Ni P Ni P Ni Ni Ni Ni Ni Ni P Ni P Ni Ni Ni Ni P Ni P Ni Ni Ni Ni Ni Ni P Ni P Ni Ni Ni Ni P Ni P Ni Ni Ni Ni Ni Ni P Ni P Ni Ni Ni Ni P Ni P Ni Ni Ni Ni Ni Ni P Ni P Ni Ni Ni Ni P Ni P Ni Ni Ni Ni Ni Ni P Ni P Ni Ni Ni Ni P Ni P Ni Ni Ni Ni Ni Ni P Ni P Ni Ni", "substrate_atoms": 96, "positions_from_the_learned_potential_A": [[-10.37, 0.53, 7.07], [-9.34, 2.25, 8.17], [-4.32, 4.37, 7.89], [-5.95, -0.06, 8.73], [-7.33, 1.89, 9.31], [-5.8, 3.98, 10.02], [-4.71, -0.51, 10.74], [-8.95, 1.4, 11.33], [-4.48, 3.41, 12.24], [-5.98, -0.99, 12.7], [-7.25, 0.92, 13.35], [-5.98, 2.83, 14.01], [-4.48, -1.57, 14.47], [-8.96, 0.45, 15.32], [-10.68, 2.36, 15.97], [-5.98, -1.93, 16.63], [-7.47, 0.08, 17.47], [-5.98, 1.89, 17.94], [-7.25, 3.8, 18.59], [-2.99, -0.5, 19.25], [-10.46, 1.31, 19.71], [-8.96, 3.33, 20.56], [-4.7, 5.24, 21.21], [-5.86, 0.8, 21.87], [-7.45, 2.76, 22.64], [-5.94, 4.54, 23.13], [-10.25, 0.38, 24.15], [-8.92, 2.38, 24.51], [-4.36, 3.9, 24.82], [-11.7, -0.61, 26.68], [-7.43, 2.68, 26.35], [-2.89, -0.85, 26.72], [-4.39, 0.53, 7.07], [-3.36, 2.25, 8.17], [-13.28, -1.84, 7.89], [-2.96, 6.14, 8.73], [-1.35, 1.89, 9.31], [-14.77, -2.23, 10.02], [-16.66, -0.51, 10.74], [-2.98, 1.4, 11.33], [-13.45, -2.8, 12.24], [-2.99, 5.21, 12.7], [-1.28, 0.92, 13.35], [-14.94, -3.37, 14.01], [-16.43, -1.57, 14.47], [-2.99, 0.45, 15.32], [-4.7, 2.36, 15.97], [-2.99, 4.27, 16.63], [-1.49, 0.08, 17.47], [-14.94, -4.32, 17.94], [-16.22, -2.41, 18.59], [-14.94, -0.5, 19.25], [-4.48, 1.31, 19.71], [-2.99, 3.33, 20.56], [-13.66, -0.97, 21.21], [-14.75, -5.45, 21.94], [-1.36, 2.82, 22.55], [-14.85, -1.58, 23.19], [-4.29, 0.21, 23.87], [-2.91, 2.13, 24.23], [-13.32, -2.17, 25.0], [-5.81, 0.09, 26.15], [-1.48, 1.28, 25.9], [-15.33, -2.72, 26.66], [-16.35, 0.53, 7.07], [-12.33, -3.95, 8.17], [-7.31, -1.84, 7.89], [-11.92, -0.06, 8.73], [-13.3, 1.89, 9.31], [-8.79, -2.23, 10.02], [-10.68, -0.51, 10.74], [-11.94, -4.8, 11.33], [-7.47, -2.8, 12.24], [-11.95, -0.99, 12.7], [-13.23, 0.92, 13.35], [-8.96, -3.37, 14.01], [-10.46, -1.57, 14.47], [-14.94, 0.45, 15.32], [-13.66, -3.85, 15.97], [-11.95, -1.93, 16.63], [-13.45, 0.08, 17.47], [-11.95, 1.89, 17.94], [-10.24, -2.41, 18.59], [-8.96, -0.5, 19.25], [-13.45, -4.89, 19.71], [-11.95, -2.88, 20.56], [-7.69, -0.97, 21.21], [-11.8, 0.86, 22.01], [-10.42, -3.28, 22.62], [-9.0, -1.41, 23.15], [-16.16, 0.26, 23.97], [-11.84, -3.98, 24.43], [-7.21, -1.79, 24.69], [-17.49, -0.74, 26.12], [-13.16, 1.67, 25.97], [-9.07, -2.17, 26.37], [-14.48, -5.7, 39.01], [-15.55, -3.17, 38.99], [-13.47, -3.69, 38.85], [-2.99, 3.98, 38.77], [-4.06, 2.01, 38.5], [-1.98, 1.44, 38.01], [-3.21, 5.66, 36.99], [-14.63, -4.25, 36.94], [-16.29, -2.45, 36.66], [-3.75, 3.09, 36.53], [-1.82, 1.13, 35.64], [-13.27, -4.18, 35.29], [-14.45, -5.98, 34.71], [-3.76, 1.69, 34.78], [-15.26, -3.59, 34.43], [-2.72, 3.72, 34.34], [-13.14, -4.04, 33.05], [-2.23, 1.52, 33.07], [-15.08, -5.18, 32.64], [-4.58, 2.27, 32.7], [-2.79, 3.51, 32.15], [-15.56, -3.19, 31.83], [-13.68, -5.24, 30.92], [-1.16, 0.36, 30.74], [-2.83, 2.11, 30.47], [-2.26, 4.64, 30.45], [-15.25, -3.43, 29.44], [-14.79, -5.59, 28.98], [-12.9, -4.44, 28.63], [-2.29, 3.33, 28.63], [-1.85, 1.21, 28.25], [-4.23, 2.23, 28.33], [-11.49, -2.59, 39.01], [-12.56, -0.06, 38.99], [-10.48, -0.59, 38.85], [-14.94, 0.87, 38.77], [-16.01, -1.09, 38.5], [-13.93, -1.66, 38.01], [-12.17, -3.64, 36.99], [-11.64, -1.15, 36.94], [-13.3, 0.65, 36.66], [-15.71, -0.01, 36.53], [-13.77, -1.97, 35.64], [-10.29, -1.07, 35.29], [-11.47, -2.88, 34.71], [-15.71, -1.41, 34.78], [-12.27, -0.48, 34.43], [-14.67, 0.62, 34.34], [-10.14, -0.91, 33.06], [-14.19, -1.57, 33.08], [-12.09, -2.06, 32.67], [-16.52, -0.82, 32.72], [-14.74, 0.46, 32.15], [-12.57, -0.07, 31.85], [-10.7, -2.1, 30.95], [-13.13, -2.73, 30.81], [-14.79, -0.97, 30.54], [-11.21, -4.61, 30.42], [-12.25, -0.33, 29.5], [-11.78, -2.53, 29.04], [-9.94, -1.34, 28.66], [-14.27, 0.21, 28.68], [-13.73, -1.88, 28.42], [-16.2, -0.82, 28.39], [-8.51, 0.51, 39.01], [-9.57, 3.04, 38.99], [-7.49, 2.51, 38.85], [-8.97, -2.23, 38.77], [-13.02, 2.01, 38.5], [-10.94, 1.44, 38.01], [-9.18, -0.54, 36.99], [-8.66, 1.95, 36.94], [-7.33, -2.45, 36.66], [-9.73, -3.12, 36.53], [-10.78, 1.13, 35.64], [-7.3, 2.03, 35.29], [-8.48, 0.22, 34.71], [-12.72, 1.69, 34.78], [-9.28, 2.62, 34.43], [-8.7, -2.48, 34.34], [-7.16, 2.17, 33.04], [-11.19, 1.54, 33.07], [-9.09, 1.04, 32.64], [-10.54, -3.91, 32.73], [-8.76, -2.65, 32.15], [-9.58, 3.03, 31.82], [-7.7, 0.99, 30.88], [-10.12, 0.38, 30.8], [-11.82, 2.15, 30.51], [-8.24, -1.52, 30.44], [-9.22, 2.74, 29.46], [-8.8, 0.57, 28.99], [-6.9, 1.69, 28.43], [-8.22, -2.91, 28.7], [-10.8, 1.17, 28.42], [-10.28, -4.0, 28.25], [-5.52, 3.61, 39.01], [-3.6, -0.06, 38.99], [-1.52, -0.59, 38.85], [-5.98, 0.87, 38.77], [-7.05, -1.09, 38.5], [-4.96, -1.66, 38.01], [-6.2, 2.56, 36.99], [-5.67, 5.06, 36.94], [-4.34, 0.65, 36.66], [-6.74, -0.01, 36.53], [-4.81, -1.97, 35.64], [-4.31, 5.13, 35.29], [-5.49, 3.32, 34.71], [-6.75, -1.41, 34.78], [-3.31, -0.48, 34.43], [-5.71, 0.62, 34.34], [-4.17, 5.28, 33.05], [-5.22, -1.57, 33.06], [-6.11, 4.14, 32.65], [-7.55, -0.8, 32.72], [-5.77, 0.42, 32.11], [-3.6, -0.09, 31.8], [-4.7, 4.09, 30.93], [-7.12, 3.47, 30.78], [-5.8, -1.0, 30.46], [-5.28, 1.55, 30.37], [-3.28, -0.41, 29.43], [-5.76, 3.64, 29.03], [-3.88, 4.86, 28.56], [-5.26, 0.13, 28.62], [-7.76, 4.21, 28.18], [-7.27, -0.89, 28.31]], "relaxed_positions_A": [[-10.37, 0.53, 7.07], [-9.34, 2.25, 8.17], [-4.32, 4.37, 7.89], [-5.95, -0.06, 8.73], [-7.33, 1.89, 9.31], [-5.8, 3.98, 10.02], [-4.71, -0.51, 10.74], [-8.95, 1.4, 11.33], [-4.48, 3.41, 12.24], [-5.98, -0.99, 12.7], [-7.25, 0.92, 13.35], [-5.98, 2.83, 14.01], [-4.48, -1.57, 14.47], [-8.96, 0.45, 15.32], [-10.68, 2.36, 15.97], [-5.98, -1.93, 16.63], [-7.47, 0.08, 17.47], [-5.98, 1.89, 17.94], [-7.25, 3.8, 18.59], [-2.99, -0.5, 19.25], [-10.46, 1.31, 19.71], [-8.96, 3.33, 20.56], [-4.7, 5.24, 21.21], [-5.84, 0.79, 21.89], [-7.45, 2.75, 22.65], [-5.92, 4.53, 23.14], [-10.25, 0.35, 24.16], [-8.93, 2.35, 24.52], [-4.36, 3.86, 24.84], [-11.78, -0.59, 26.7], [-7.42, 2.7, 26.35], [-3.0, -0.79, 26.72], [-4.39, 0.53, 7.07], [-3.36, 2.25, 8.17], [-13.28, -1.84, 7.89], [-2.96, 6.14, 8.73], [-1.35, 1.89, 9.31], [-14.77, -2.23, 10.02], [-16.66, -0.51, 10.74], [-2.98, 1.4, 11.33], [-13.45, -2.8, 12.24], [-2.99, 5.21, 12.7], [-1.28, 0.92, 13.35], [-14.94, -3.37, 14.01], [-16.43, -1.57, 14.47], [-2.99, 0.45, 15.32], [-4.7, 2.36, 15.97], [-2.99, 4.27, 16.63], [-1.49, 0.08, 17.47], [-14.94, -4.32, 17.94], [-16.22, -2.41, 18.59], [-14.94, -0.5, 19.25], [-4.48, 1.31, 19.71], [-2.99, 3.33, 20.56], [-13.66, -0.97, 21.21], [-14.72, -5.47, 21.97], [-1.35, 2.81, 22.55], [-14.84, -1.59, 23.2], [-4.27, 0.2, 23.9], [-2.87, 2.12, 24.26], [-13.32, -2.18, 25.0], [-5.89, 0.09, 26.16], [-1.43, 1.24, 25.91], [-15.3, -2.76, 26.69], [-16.35, 0.53, 7.07], [-12.33, -3.95, 8.17], [-7.31, -1.84, 7.89], [-11.92, -0.06, 8.73], [-13.3, 1.89, 9.31], [-8.79, -2.23, 10.02], [-10.68, -0.51, 10.74], [-11.94, -4.8, 11.33], [-7.47, -2.8, 12.24], [-11.95, -0.99, 12.7], [-13.23, 0.92, 13.35], [-8.96, -3.37, 14.01], [-10.46, -1.57, 14.47], [-14.94, 0.45, 15.32], [-13.66, -3.85, 15.97], [-11.95, -1.93, 16.63], [-13.45, 0.08, 17.47], [-11.95, 1.89, 17.94], [-10.24, -2.41, 18.59], [-8.96, -0.5, 19.25], [-13.45, -4.89, 19.71], [-11.95, -2.88, 20.56], [-7.69, -0.97, 21.21], [-11.78, 0.85, 22.01], [-10.42, -3.31, 22.6], [-9.0, -1.44, 23.13], [-16.14, 0.24, 24.02], [-11.81, -4.0, 24.46], [-7.2, -1.81, 24.66], [-17.47, -0.82, 26.14], [-13.03, 1.84, 25.95], [-9.13, -1.83, 26.34], [-14.48, -5.68, 39.03], [-15.55, -3.15, 39.01], [-13.47, -3.68, 38.87], [-2.99, 3.99, 38.79], [-4.06, 2.03, 38.51], [-1.97, 1.46, 38.02], [-3.2, 5.68, 37.0], [-14.63, -4.23, 36.95], [-16.29, -2.44, 36.67], [-3.75, 3.1, 36.54], [-1.82, 1.15, 35.65], [-13.27, -4.16, 35.3], [-14.45, -5.97, 34.72], [-3.76, 1.71, 34.8], [-15.26, -3.57, 34.44], [-2.72, 3.74, 34.35], [-13.15, -4.02, 33.06], [-2.24, 1.53, 33.07], [-15.08, -5.18, 32.64], [-4.58, 2.29, 32.7], [-2.77, 3.53, 32.15], [-15.54, -3.18, 31.84], [-13.68, -5.21, 30.92], [-1.17, 0.39, 30.75], [-2.84, 2.13, 30.48], [-2.3, 4.67, 30.45], [-15.27, -3.45, 29.46], [-14.78, -5.6, 28.98], [-12.9, -4.46, 28.63], [-2.31, 3.32, 28.64], [-1.85, 1.19, 28.26], [-4.24, 2.2, 28.33], [-11.49, -2.58, 39.03], [-12.56, -0.05, 39.01], [-10.48, -0.58, 38.87], [-14.94, 0.89, 38.79], [-16.01, -1.07, 38.51], [-13.93, -1.64, 38.02], [-12.17, -3.63, 37.0], [-11.64, -1.13, 36.95], [-13.3, 0.66, 36.67], [-15.7, 0.0, 36.54], [-13.77, -1.96, 35.65], [-10.28, -1.06, 35.3], [-11.46, -2.87, 34.72], [-15.71, -1.39, 34.8], [-12.27, -0.47, 34.44], [-14.67, 0.63, 34.35], [-10.14, -0.89, 33.07], [-14.19, -1.56, 33.08], [-12.09, -2.06, 32.68], [-16.52, -0.8, 32.73], [-14.73, 0.47, 32.15], [-12.56, -0.07, 31.85], [-10.69, -2.09, 30.97], [-13.13, -2.72, 30.83], [-14.81, -0.96, 30.55], [-11.21, -4.6, 30.43], [-12.25, -0.35, 29.51], [-11.78, -2.56, 29.06], [-9.95, -1.33, 28.69], [-14.26, 0.2, 28.67], [-13.74, -1.91, 28.47], [-16.19, -0.85, 28.41], [-8.5, 0.52, 39.03], [-9.57, 3.05, 39.01], [-7.49, 2.53, 38.87], [-8.97, -2.21, 38.79], [-13.02, 2.03, 38.51], [-10.94, 1.46, 38.02], [-9.18, -0.53, 37.0], [-8.65, 1.97, 36.95], [-7.33, -2.44, 36.67], [-9.73, -3.1, 36.54], [-10.78, 1.15, 35.65], [-7.3, 2.05, 35.3], [-8.47, 0.24, 34.72], [-12.72, 1.71, 34.8], [-9.28, 2.63, 34.44], [-8.7, -2.47, 34.35], [-7.16, 2.19, 33.05], [-11.19, 1.55, 33.07], [-9.08, 1.05, 32.64], [-10.54, -3.9, 32.73], [-8.74, -2.64, 32.16], [-9.56, 3.03, 31.82], [-7.7, 1.01, 30.88], [-10.13, 0.39, 30.81], [-11.82, 2.15, 30.52], [-8.22, -1.52, 30.43], [-9.24, 2.74, 29.45], [-8.8, 0.57, 28.98], [-6.9, 1.68, 28.43], [-8.26, -2.92, 28.68], [-10.81, 1.16, 28.43], [-10.27, -4.02, 28.27], [-5.51, 3.63, 39.03], [-3.6, -0.05, 39.01], [-1.52, -0.58, 38.87], [-5.98, 0.89, 38.79], [-7.05, -1.07, 38.51], [-4.96, -1.64, 38.02], [-6.19, 2.58, 37.0], [-5.66, 5.07, 36.95], [-4.34, 0.66, 36.67], [-6.74, 0.0, 36.54], [-4.8, -1.96, 35.65], [-4.31, 5.15, 35.3], [-5.49, 3.34, 34.72], [-6.74, -1.39, 34.8], [-3.3, -0.47, 34.44], [-5.71, 0.63, 34.35], [-4.17, 5.29, 33.05], [-5.21, -1.55, 33.07], [-6.11, 4.14, 32.65], [-7.54, -0.78, 32.72], [-5.75, 0.44, 32.12], [-3.59, -0.08, 31.8], [-4.71, 4.11, 30.92], [-7.14, 3.49, 30.78], [-5.81, -0.98, 30.45], [-5.28, 1.55, 30.36], [-3.28, -0.41, 29.42], [-5.77, 3.62, 29.04], [-3.9, 4.85, 28.56], [-5.26, 0.13, 28.62], [-7.77, 4.18, 28.21], [-7.28, -0.92, 28.31]], "largest_force_eV_per_A": 0.032}, "notes_on_the_results": {"warnings": ["The joined cell has rearranged, moving an atom of Ag in AgAlSe₂ by 1.6 Å, and another search could end elsewhere."]}, "run_times": ["structure search with the learned potential PET-MAD and D3 (224 atoms): 649 s on 16 vCPUs (AMD EPYC).", "r²SCAN+rVV10 potentials and edges of a bulk crystal in our DFT code (8 atoms): 6 s on 16 vCPUs (AMD EPYC).", "HSE06 band edges of a bulk crystal in our DFT code (8 atoms): 9 s on 16 vCPUs (AMD EPYC).", "r²SCAN+rVV10 relaxation of a slab in our DFT code, 5 runs (96 to 224 atoms): 52 to 1,435 s each on 16 vCPUs (AMD EPYC, Intel Xeon).", "r²SCAN+rVV10 single point of a slab in our DFT code, 2 runs (224 atoms): 469 to 708 s each on 60 vCPUs (AMD EPYC, Intel Xeon).", "r²SCAN+rVV10 single point of a slab in our DFT code, 3 runs (96 to 128 atoms): 170 to 376 s each on 16 vCPUs (AMD EPYC, Intel Xeon)."]}